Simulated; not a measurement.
{"formula": "La3Ag6In5", "space_group": "Immm", "property": "Bader charges", "method": {"name": "r²SCAN, with Bader's analysis of the density", "program": "our DFT code", "known_error": "In our tests on over 100 crystals, our DFT code's and VASP's mean charges of an element differed by 0.01 e in the median, and by about 0.3 e at most, in perchlorates, where our DFT code's match a calculation with all the electrons."}, "notes": ["Sites are numbered by element in the order of the structure's list, and are given only where an element's atoms differ by 0.05 e or more.", "A Bader charge is not an oxidation state: in a salt it's usually smaller, and in an alloy it also counts how the atoms share the space.", "Our own script averages the atoms' charges, and gives any maximum of the density on a bond between two like atoms of a non-metal or metalloid to those atoms.", "Electrons between the atoms, as in an electride, count as an atom's unless the density has a maximum there."], "structure": {"cell": {"a": 4.873, "b": 9.567, "c": 14.293}, "sites": [["La", "2a", 0, 0, 0], ["La", "4i", 0, 0, 0.2999], ["Ag", "4h", 0, 0.1744, 0.5], ["Ag", "8l", 0, 0.2841, 0.1379], ["In", "2d", 0.5, 0, 0.5], ["In", "8l", 0, 0.3536, 0.3423]], "relaxed_in": "r²SCAN", "starting_structure": "a guess, made by putting other elements into another crystal's structure, and relaxing or resizing it with learned potentials"}, "values": {"mean_charges_e": {"La": 1.48, "Ag": -0.57, "In": -0.21}, "charges_of_unlike_sites_e": {"Ag1": -0.42, "Ag2": -0.64, "In1": 0.12, "In2": -0.29}, "mean_basin_volumes_Å3": {"La": 24.1, "Ag": 23.0, "In": 24.5}}, "ground_state": {"method": "r²SCAN", "program": "our DFT code", "energy_above_hull_meV_per_atom": 1, "magnetic_order": "none"}, "run_times": {"this_property": ["Our DFT code, r²SCAN single point with Bader charges (14 atoms, 288 k-points): 20 s on 16 vCPUs (AMD EPYC)."]}}